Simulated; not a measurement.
{"series": "Adsorption of the hydrides of group 15 on Si(100)-(2×1), with one H on each dimer atom", "what_changes": "the element", "about": "These values are gathered from the members' own records, and the series may have further members that aren't given here. A pair of members is compared in the methods that have both. The methods disagree on it if two put it in opposite orders, each by more than any stated margin, and it's otherwise too close to tell if one is within that margin. Signs are counted likewise. A percentage is null where the mean size is within the margin. Agreement between methods doesn't show that they're right.", "quantities": [{"quantity": "adsorption energy, in eV", "methods_and_checks": ["Plane-wave PAW DFT, with one adsorbate in a periodic slab's cell. A learned potential proposed the poses, r²SCAN+rVV10 relaxed the best, and the other functionals took its lowest structure, which they relaxed again on metals and left as it was elsewhere, so another form may be lower in them. Each value is for the lowest structure found in which the adsorbate stays whole, counted from the clean slab and the free adsorbate, and is negative for binding. A member that reacted in every start, or in effect in its lowest structure, is missing. Reactions weren't searched for and no barrier was calculated, so a member with no remark on a lower product may be only metastable too. Members can also differ in their cell, as each one's coverage shows, and unlike surfaces in their slab's thickness and in how fully they're ended."], "members": [{"member": "NH3", "note": "0.8 per nm²; no bond to the surface; its class is unchecked against measurements", "r²SCAN+rVV10": -0.26, "rev-vdW-DF2": -0.24, "RPBE-D3": -0.22, "HSE06-D3": -0.27, "ωB97M-V": -0.31}, {"member": "PH3", "note": "0.8 per nm²; no bond to the surface; its class is unchecked against measurements", "r²SCAN+rVV10": -0.2, "rev-vdW-DF2": -0.21, "RPBE-D3": -0.17, "HSE06-D3": -0.32, "ωB97M-V": -0.29}, {"member": "AsH3", "note": "0.8 per nm²; no bond to the surface; its class is unchecked against measurements", "r²SCAN+rVV10": -0.18, "rev-vdW-DF2": -0.19, "RPBE-D3": -0.2, "HSE06-D3": -0.3, "ωB97M-V": -0.24}], "agreement": {"margin": 0.05, "all methods": {"on_each_member's_sign": {"agree": 3, "disagree": 0}, "on_each_pair's_order": {"agree": 0, "disagree": 0, "too_close_to_tell": 3}}, "rev-vdW-DF2 against r²SCAN+rVV10": {"on_each_member's_sign": {"agree": 3, "disagree": 0}, "on_each_pair's_order": {"agree": 0, "disagree": 0, "too_close_to_tell": 3}, "mean_difference": 0.0, "mean_absolute_difference_as_percent_of_the_mean_size": 6.2, "mean_absolute_difference_in_changes_between_members_as_percent_of_their_mean_size": 37.5}, "RPBE-D3 against r²SCAN+rVV10": {"on_each_member's_sign": {"agree": 3, "disagree": 0}, "on_each_pair's_order": {"agree": 0, "disagree": 0, "too_close_to_tell": 3}, "mean_difference": 0.0167, "mean_absolute_difference_as_percent_of_the_mean_size": 14.1, "mean_absolute_difference_in_changes_between_members_as_percent_of_their_mean_size": 75.0}, "HSE06-D3 against r²SCAN+rVV10": {"on_each_member's_sign": {"agree": 3, "disagree": 0}, "on_each_pair's_order": {"agree": 0, "disagree": 0, "too_close_to_tell": 3}, "mean_difference": -0.0833, "mean_absolute_difference_as_percent_of_the_mean_size": 39.1, "mean_absolute_difference_in_changes_between_members_as_percent_of_their_mean_size": 137.5}, "ωB97M-V against r²SCAN+rVV10": {"on_each_member's_sign": {"agree": 3, "disagree": 0}, "on_each_pair's_order": {"agree": 1, "disagree": 0, "too_close_to_tell": 2}, "mean_difference": -0.0667, "mean_absolute_difference_as_percent_of_the_mean_size": 31.2, "mean_absolute_difference_in_changes_between_members_as_percent_of_their_mean_size": 50.0}}}]}